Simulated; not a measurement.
{"formula": "CeTeS", "space_group": "Pnma", "property": "magnetic ground state among collinear orders", "method": {"name": "r²SCAN+rVV10", "program": "dft", "known_error": "On compounds of Ce, Yb and the actinides in our tests, it told rightly whether a magnet has a net moment or is an antiferromagnet in 29 of 41, and gave moments to 30 of 43 that have no magnetic order. Its competing phases and elements may have used any of our builds. Put on one zero, their energies agreed within 0.13 meV per atom in nine of ten, but about one magnetic run in fifty ended in another state."}, "notes": ["The moments are spins alone, and a site's is that within a sphere whose radius is about 0.4 of its atom's shortest bond.", "The values with spin–orbit coupling rest on a further run, with no atom moved and the spins started along c. All the others leave it out.", "r²SCAN leaves the 4f electron of trivalent Ce at the Fermi level, which can make an insulator a metal. A partly filled 4f shell has several states in r²SCAN, and a calculation can end in one that is up to 0.1 eV per atom above the lowest.", "The moment on Ce is the spin alone, without the orbital moment, which opposes the spin and is usually larger."], "caution": "Some of these results are doubtful; see the notes after them.", "structure": {"cell": {"a": 7.765, "b": 4.364, "c": 8.854}, "sites": [["Ce", "4c", 0.2087, 0.25, 0.1222], ["Te", "4c", 0.4758, 0.25, 0.8392], ["S", "4c", 0.3532, 0.25, 0.4307]], "relaxed_in": "r²SCAN+rVV10", "starting_structure": "a guess, made by putting other elements into another crystal's structure, and relaxing or resizing it with learned potentials"}, "values": {"magnetic_order": "antiferromagnetic", "kind_of_order_is_decided_in_this_method": false, "net_moment_μB_per_formula_unit": 0.0, "site_moments_μB": {"Ce": [0.32, -0.32, 0.02, -0.02]}, "with_spin_orbit": {"sizes_of_spin_moments_μB": {"Ce": {"from": 0.02, "to": 0.28}}}, "without_it_on_the_same_k_points": {"sizes_of_spin_moments_μB": {"Ce": {"from": 0.05, "to": 0.31}}}, "list_of_orders": [{"order": "the ground state's order (spins opposed in none of the Ce–Ce pairs at 4.36 Å, all at 4.49 Å and all at 6.26 Å)", "energy_meV_per_magnetic_atom": -4.2}, {"order": "parallel spins", "energy_meV_per_magnetic_atom": -3.5}, {"order": "spins opposed in none of the Ce–Ce pairs at 4.36 Å, none at 4.47 Å and all at 5.47 Å", "energy_meV_per_magnetic_atom": -2.4}, {"order": "spins opposed in none of the Ce–Ce pairs at 4.36 Å, all at 4.47 Å, half at 4.49 Å, none at 5.47 Å and half at 6.26 Å", "energy_meV_per_magnetic_atom": -1.6}, {"order": "parallel spins (0.1 μB on Ce)", "energy_meV_per_magnetic_atom": 0}]}, "ground_state": {"method": "r²SCAN+rVV10", "program": "dft", "energy_above_hull_meV_per_atom": 85}, "notes_on_the_results": {"notes": ["By their coarse meshes of k-points, the list's energies can be several meV off.", "The magnetic order is undecided, since the lowest states are too close to rank with confidence. The values are for one of them. Spins are parallel out to 4.36 Å, and opposed in all of the Ce–Ce pairs at 4.49 Å and in all at 6.26 Å. The spins form alternating (100) layers, 3.9 Å apart. The pairs that Te bridges at over 140° are Ce–Te–Ce at 6.26 Å (147°), all opposed. Only some starts reach its moments, and DFT often gives such a metal moments that the real one lacks, so this one's may not be real.", "This is the lowest state found from 11 collinear starts. The list's distances and energies, per magnetic atom, are from rougher runs with fewer k-points, on the structure relaxed from parallel spins. With the full k-points, and relaxed only where that promised a gain, this state lies 0.8 meV per magnetic atom below the state whose large Ce spins are parallel. Relaxing this order promised next to no gain, so its structure is the one to which the parallel start relaxed. The list leaves out further states, from +0.1 up. The atoms that count as magnetic here are half of the Ce.", "Spin–orbit coupling takes the ground state's density of states at the Fermi level from 0.39 to 0.94 per eV per atom. So large a change may come from a sharp peak, and is then unreliable."]}}